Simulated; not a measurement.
{"material": "Fm-3m BaSe(100) on Cmcm La₃TaO₇(100)", "family": "junctions of semiconductors and insulators", "design": {"substrate": "La3TaO7", "film": "BaSe", "fit": 1}, "method": "One abrupt interface between two stoichiometric slabs in vacuum, at 0 K, with the film strained to the substrate. Indices are on the axes of each space group's standard setting. Each crystal was relaxed beforehand in r²SCAN+rVV10 in VASP. The learned potential PET-MAD ranked its faces and endings, and with D3 chose the arrangement, and but for magnetic metals and some other magnets set the film's thinning and inner displacements and each slab's far face, which DFT holds as they are. r²SCAN+rVV10 in our DFT code (PAW, 480 eV, dipole correction) relaxed up to 6 Å on each side of the interface, and the same atoms of each slab alone, for up to three pairs of endings. The values are those of the pair with the highest work of separation less the cost of its two cuts, which is the potential's less what the bare slabs gain in DFT. Band edges are those of the unstrained bulk crystals in HSE06, plus any spin–orbit shift from r²SCAN in VASP, lined up by the atoms' potentials in each slab's middle, and followed to the interface along any field there.", "check_against_measurements": {"summary": "The valence offsets were compared with published measurements on 103 pairs, whatever face was measured, and the conduction offsets on 40, many of them derived from measured gaps. They were 0.91 and 0.93 eV off (root mean square). Half of the valence offsets were within 0.38 eV, but 19 missed by over 1 eV, and the worst by 3.9 eV. Sorted afterwards, those with a face that is said to be made neutral by a partly filled plane, or with a warning of a field, did no better than predicting no change, and those with a gap of over 6 eV were about 1.2 eV off. The work and the dipole are unchecked. About a fifth of the library was added after this comparison: most of its magnets, ordered alloys and semimetals, every crystal of over 24 atoms, and those with Pr, Nd or a noble gas.", "properties": {"valence offset": {"bar": "missed, with a mean error in a change of 0.92 eV, against a bar of 0.35 and 1.76 for predicting no change", "least_change_taken_as_resolved": "0.95 eV"}, "conduction offset": {"bar": "missed, with a mean error in a change of 0.70 eV, against a bar of 0.35 and 1.42 for predicting no change", "least_change_taken_as_resolved": "0.95 eV"}}}, "known_limit": "Our DFT code often warns that a k-mesh, which is shifted off Γ, lacks the crystal's symmetry. For 107 bulk crystals with that warning, the HSE06 gaps were within 0.1 eV of VASP's. Its effect on the slabs is untested.", "warnings": ["Nothing tests how far the two crystals would react in time, or whether this interface could be grown. Other faces, endings or oxygen contents can give very different values."], "caution": "Some of these results are doubtful; see the notes after them.", "substrate": {"formula": "La3TaO7", "space_group": "Cmcm", "lattice_lengths_A": [11.17, 7.529, 7.749], "face": "(100)", "cells_in_the_ending": 1, "outer_planes_before_relaxing": "La₂, O₆ at 1.1 Å, La₂Ta₂O₂ at 2.5 Å", "on_the_relaxed_bare_face": "each element's outermost atom lies at a depth of 0.0 Å for La, 0.6 Å for O and 2.4 Å for Ta", "hse06_gap_eV": 4.93, "r2scan_rvv10_gap_without_spin_orbit_coupling_eV": 3.94, "spin_orbit_coupling_included": true, "bare_ionisation_energy_eV": 4.0, "bare_electron_affinity_eV": -0.93}, "film": {"formula": "BaSe", "space_group": "Fm-3m", "lattice_lengths_A": [6.609, 6.609, 6.609], "face": "(100)", "cells_in_the_ending": 1, "outer_planes_before_relaxing": "BaSe, BaSe at 3.3 Å", "on_the_relaxed_bare_face": "each element's outermost atom lies at a depth of 0.0 Å for Se and 0.0 Å for Ba", "note": "The lattice lengths are the unstrained crystal's, and the bare levels the strained film's.", "hse06_gap_eV": 2.67, "r2scan_rvv10_gap_without_spin_orbit_coupling_eV": 2.31, "spin_orbit_coupling_included": true, "bare_ionisation_energy_eV": 4.92, "bare_electron_affinity_eV": 2.26}, "fit": "5 cells of BaSe(100) on 2 of La₃TaO₇(100), with [031] along [011], in 116.7 Å² and 236 atoms; the film is strained by +4.9% and +1.9% in the plane and −1.0% along its normal", "values": {"valence_offset_eV": 1.19, "conduction_offset_eV": -1.07, "work_of_separation_J_per_m2": 0.76, "shortest_distance_across_A": 2.5, "interface_dipole_eV": 2.11, "alignment": "straddling (type I), with the lower conduction edge in BaSe and the higher valence edge in BaSe"}, "standard_errors": {}, "definitions": {"valence_offset_eV": "The film's valence edge less the substrate's.", "conduction_offset_eV": "The film's conduction edge less the substrate's.", "work_of_separation_J_per_m2": "The energy to part the interface into two relaxed slabs, with the film still strained.", "shortest_distance_across_A": "The shortest distance between an atom of the substrate and one of the film.", "interface_dipole_eV": "How far joining raises the film's levels against the substrate's, from where a common vacuum level puts them."}, "search": ["the learned potential PET-MAD, with D3's dispersion, relaxed 32 placings, and has a work of separation of 0.77 J/m² for this one", "La₃TaO₇ ends, before relaxing and in one cell of its face, in La₂, O₆ at 1.1 Å, La₂Ta₂O₂ at 2.5 Å", "BaSe ends, before relaxing and in one cell of its face, in BaSe, BaSe at 3.3 Å"], "other_endings": [], "bonding": "shortest distance across 2.50 Å (Ba–O, the film's atom first); contacts within 1.17 times their covalent radii and 0.7 Å of both atoms' shortest: Ba–O 4.3 per nm² at 2.50–2.77 Å, Se–La 6.0 per nm² at 3.07–3.60 Å, Ba–La 0.9 per nm² at 3.60 Å", "structure": {"cell_A": [[7.529, 7.749, 0.0], [-7.529, 7.749, 0.0], [0.0, 0.0, 53.76]], "symbols": "La La O O O O O O La La Ta Ta O O O O O O O O La La La La O O O O O O La La Ta Ta O O O O O O O O La La La La O O O O O O La La Ta Ta O O O O O O O O La La La La O O O O O O La La Ta Ta O O O O O O O O La La La La O O O O O O La La Ta Ta O O O O O O O O La La La La O O O O O O La La Ta Ta O O O O O O O O La La La La O O O O O O La La Ta Ta O O O O O O O O La La La La O O O O O O La La Ta Ta O O O O O O O O La La Ba Se Ba Se Ba Se Ba Se Ba Se Ba Se Ba Se Ba Se Ba Se Ba Se Ba Se Ba Se Ba Se Ba Se Ba Se Ba Se Ba Se Ba Se Ba Se Ba Se Ba Se Ba Se Ba Se Ba Se Ba Se Ba Se Ba Se Ba Se Ba Se Ba Se", "substrate_atoms": 176, "positions_from_the_learned_potential_A": [[1.25, 5.81, 6.86], [-1.26, 9.69, 6.87], [3.27, 5.81, 7.47], [-3.28, 9.69, 7.46], [1.34, 3.71, 7.76], [-6.18, 7.91, 7.76], [-1.35, 11.79, 7.76], [6.18, 7.59, 7.75], [-3.76, 7.75, 8.84], [3.76, 3.87, 8.84], [-7.53, 7.75, 9.22], [-0.0, 3.87, 9.22], [-0.47, 9.69, 9.2], [0.47, 5.81, 9.19], [-1.4, 11.9, 10.54], [6.13, 7.47, 10.54], [1.41, 3.6, 10.54], [-6.13, 8.03, 10.54], [-3.61, 9.68, 10.4], [3.61, 5.81, 10.4], [-1.6, 9.69, 11.62], [1.6, 5.81, 11.63], [5.27, 5.81, 12.11], [-5.27, 9.69, 12.11], [-0.19, 13.56, 13.2], [0.19, 1.94, 13.2], [-2.37, 11.36, 13.26], [-2.37, 8.02, 13.26], [2.37, 4.14, 13.26], [2.37, 7.48, 13.26], [0.0, 0.0, 14.65], [0.0, 3.87, 14.65], [-3.76, 7.75, 14.65], [3.76, 3.87, 14.65], [-4.25, 9.69, 14.65], [4.25, 5.81, 14.65], [2.37, 4.14, 16.04], [2.37, 7.48, 16.04], [-2.37, 11.36, 16.04], [-2.37, 8.02, 16.04], [0.19, 1.94, 16.1], [-0.19, 13.56, 16.1], [-5.27, 9.69, 17.18], [5.27, 5.81, 17.18], [1.51, 5.81, 17.7], [-1.51, 9.69, 17.7], [3.57, 5.81, 18.78], [-3.57, 9.69, 18.78], [1.4, 3.61, 18.84], [-6.13, 8.02, 18.84], [-1.4, 11.89, 18.84], [6.13, 7.48, 18.84], [-3.76, 7.75, 20.23], [3.76, 3.87, 20.23], [0.0, 0.0, 20.23], [0.0, 3.87, 20.23], [-0.49, 9.69, 20.23], [0.49, 5.81, 20.23], [-1.4, 11.89, 21.62], [6.13, 7.48, 21.62], [1.4, 3.61, 21.62], [-6.13, 8.02, 21.62], [-3.57, 9.69, 21.68], [3.57, 5.81, 21.68], [-1.51, 9.69, 22.76], [1.51, 5.81, 22.76], [5.33, 5.78, 23.24], [-5.25, 9.72, 23.3], [-0.19, 13.37, 24.42], [0.17, 2.05, 24.36], [-2.85, 11.22, 24.05], [-2.88, 8.12, 24.0], [2.14, 4.19, 24.74], [2.73, 7.43, 24.06], [7.47, 7.79, 25.85], [-0.13, 3.86, 25.94], [-3.82, 7.76, 25.63], [-3.74, 11.55, 25.73], [-4.3, 9.66, 25.85], [4.25, 5.78, 25.64], [3.11, 4.0, 27.62], [2.37, 7.6, 26.86], [-1.98, 11.5, 26.67], [-2.25, 7.87, 26.77], [0.48, 1.93, 27.18], [-0.21, 13.66, 27.44], [-5.14, 9.58, 28.19], [5.13, 5.65, 27.99], [1.25, 13.56, 6.86], [-1.26, 1.94, 6.87], [-4.26, 5.81, 7.47], [4.25, 9.69, 7.46], [1.34, 11.46, 7.76], [1.35, 7.91, 7.76], [-1.35, 4.04, 7.76], [-1.35, 7.59, 7.75], [3.77, 7.75, 8.84], [3.76, 11.62, 8.84], [0.0, 7.75, 9.22], [-0.0, 11.62, 9.22], [-0.47, 1.94, 9.2], [0.47, 13.56, 9.19], [-1.4, 4.15, 10.54], [-1.4, 7.47, 10.54], [1.41, 11.35, 10.54], [1.4, 8.03, 10.54], [3.92, 9.68, 10.4], [-3.92, 5.81, 10.4], [-1.6, 1.94, 11.62], [1.6, 13.56, 11.63], [-2.26, 5.81, 12.11], [2.26, 9.69, 12.11], [-0.19, 5.81, 13.2], [0.19, 9.69, 13.2], [-2.37, 3.61, 13.26], [5.16, 8.02, 13.26], [2.37, 11.89, 13.26], [-5.16, 7.48, 13.26], [0.0, 7.75, 14.65], [-0.0, 11.62, 14.65], [3.76, 7.75, 14.65], [-3.76, 3.87, 14.65], [3.28, 9.69, 14.65], [-3.28, 5.81, 14.65], [2.37, 11.89, 16.04], [-5.16, 7.48, 16.04], [-2.37, 3.61, 16.04], [5.16, 8.02, 16.04], [0.19, 9.69, 16.1], [-0.19, 5.81, 16.1], [2.26, 9.69, 17.18], [-2.26, 5.81, 17.18], [1.51, 13.56, 17.7], [-1.51, 1.94, 17.7], [-3.96, 5.81, 18.78], [3.96, 9.69, 18.78], [1.4, 11.36, 18.84], [1.4, 8.02, 18.84], [-1.4, 4.14, 18.84], [-1.4, 7.48, 18.84], [3.76, 7.75, 20.23], [-3.76, 3.87, 20.23], [0.0, 7.75, 20.23], [-0.0, 11.62, 20.23], [-0.49, 1.94, 20.23], [0.49, 13.56, 20.23], [-1.4, 4.14, 21.62], [-1.4, 7.48, 21.62], [1.4, 11.36, 21.62], [1.4, 8.02, 21.62], [3.96, 9.69, 21.68], [-3.96, 5.81, 21.68], [-1.51, 1.94, 22.76], [1.51, 13.56, 22.76], [-2.14, 5.86, 23.22], [2.13, 9.65, 23.23], [-0.17, 6.02, 24.55], [0.15, 9.59, 24.6], [-2.25, 3.68, 24.31], [5.44, 7.98, 24.48], [2.33, 11.84, 24.33], [-5.48, 7.52, 24.55], [0.08, 7.76, 26.27], [0.29, 11.64, 26.03], [3.83, 7.68, 25.62], [-3.71, 3.87, 25.58], [3.4, 9.68, 25.55], [-3.36, 5.82, 25.5], [2.54, 11.91, 27.12], [-4.87, 7.39, 27.34], [-2.4, 3.67, 27.01], [5.0, 7.91, 27.25], [0.77, 9.74, 27.9], [-0.52, 5.74, 27.78], [2.98, 9.63, 28.03], [-2.69, 5.87, 27.98], [-2.32, 8.34, 46.87], [-3.83, 11.44, 46.9], [-3.83, 11.45, 43.69], [-2.33, 8.35, 43.68], [-2.33, 8.34, 40.4], [-3.83, 11.44, 40.4], [-3.83, 11.44, 37.13], [-2.33, 8.34, 37.13], [-2.43, 8.2, 33.79], [-3.82, 11.46, 33.97], [3.6, 3.77, 30.96], [-2.74, 8.17, 30.36], [2.19, 6.79, 46.87], [0.69, 9.89, 46.9], [0.69, 9.9, 43.69], [2.19, 6.8, 43.68], [2.19, 6.79, 40.4], [0.68, 9.89, 40.4], [0.68, 9.89, 37.13], [2.19, 6.79, 37.13], [2.2, 6.93, 33.85], [0.63, 9.87, 33.73], [0.08, 9.64, 30.38], [2.53, 7.0, 30.46], [3.7, 11.44, 46.87], [-5.34, 6.79, 46.9], [-5.33, 6.8, 43.69], [3.7, 11.45, 43.68], [3.7, 11.44, 40.4], [-5.34, 6.79, 40.4], [-5.34, 6.79, 37.13], [3.7, 11.44, 37.13], [3.67, 11.54, 33.74], [-5.37, 6.74, 33.89], [1.6, 13.63, 29.22], [3.91, 11.41, 30.42], [0.69, 2.14, 46.87], [-0.82, 5.24, 46.9], [-0.82, 5.25, 43.69], [0.69, 2.15, 43.68], [0.68, 2.15, 40.4], [-0.82, 5.24, 40.4], [-0.82, 5.24, 37.13], [0.68, 2.15, 37.13], [0.74, 2.08, 33.95], [-0.75, 5.28, 33.75], [-0.3, 5.25, 30.46], [0.79, 2.24, 30.74], [-0.82, 12.99, 46.87], [5.21, 8.34, 46.9], [5.21, 8.35, 43.69], [-0.82, 13.0, 43.68], [-0.82, 12.99, 40.4], [5.2, 8.34, 40.4], [5.2, 8.34, 37.13], [-0.82, 12.99, 37.13], [-0.72, 12.96, 33.92], [5.24, 8.39, 33.88], [5.47, 8.48, 30.79], [-1.09, 12.85, 30.72]], "relaxed_positions_A": [[1.25, 5.81, 6.86], [-1.26, 9.69, 6.87], [3.27, 5.81, 7.47], [-3.28, 9.69, 7.46], [1.34, 3.71, 7.76], [-6.18, 7.91, 7.76], [-1.35, 11.79, 7.76], [6.18, 7.59, 7.75], [-3.76, 7.75, 8.84], [3.76, 3.87, 8.84], [-7.53, 7.75, 9.22], [-0.0, 3.87, 9.22], [-0.47, 9.69, 9.2], [0.47, 5.81, 9.19], [-1.4, 11.9, 10.54], [6.13, 7.47, 10.54], [1.41, 3.6, 10.54], [-6.13, 8.03, 10.54], [-3.61, 9.68, 10.4], [3.61, 5.81, 10.4], [-1.6, 9.69, 11.62], [1.6, 5.81, 11.63], [5.27, 5.81, 12.11], [-5.27, 9.69, 12.11], [-0.19, 13.56, 13.2], [0.19, 1.94, 13.2], [-2.37, 11.36, 13.26], [-2.37, 8.02, 13.26], [2.37, 4.14, 13.26], [2.37, 7.48, 13.26], [0.0, 0.0, 14.65], [0.0, 3.87, 14.65], [-3.76, 7.75, 14.65], [3.76, 3.87, 14.65], [-4.25, 9.69, 14.65], [4.25, 5.81, 14.65], [2.37, 4.14, 16.04], [2.37, 7.48, 16.04], [-2.37, 11.36, 16.04], [-2.37, 8.02, 16.04], [0.19, 1.94, 16.1], [-0.19, 13.56, 16.1], [-5.27, 9.69, 17.18], [5.27, 5.81, 17.18], [1.51, 5.81, 17.7], [-1.51, 9.69, 17.7], [3.57, 5.81, 18.78], [-3.57, 9.69, 18.78], [1.4, 3.61, 18.84], [-6.13, 8.02, 18.84], [-1.4, 11.89, 18.84], [6.13, 7.48, 18.84], [-3.76, 7.75, 20.23], [3.76, 3.87, 20.23], [0.0, 0.0, 20.23], [0.0, 3.87, 20.23], [-0.49, 9.69, 20.23], [0.49, 5.81, 20.23], [-1.4, 11.89, 21.62], [6.13, 7.48, 21.62], [1.4, 3.61, 21.62], [-6.13, 8.02, 21.62], [-3.57, 9.69, 21.68], [3.57, 5.81, 21.68], [-1.51, 9.69, 22.76], [1.51, 5.81, 22.76], [5.32, 5.78, 23.26], [-5.25, 9.72, 23.31], [-0.19, 13.38, 24.43], [0.17, 2.03, 24.37], [-2.84, 11.23, 24.07], [-2.86, 8.11, 24.02], [2.14, 4.18, 24.74], [2.71, 7.43, 24.08], [7.49, 7.78, 25.86], [-0.12, 3.85, 25.94], [-3.82, 7.75, 25.63], [-3.74, 11.55, 25.75], [-4.29, 9.66, 25.86], [4.25, 5.77, 25.66], [3.11, 3.99, 27.65], [2.36, 7.6, 26.88], [-1.99, 11.49, 26.7], [-2.26, 7.87, 26.8], [0.49, 1.93, 27.21], [-0.22, 13.64, 27.44], [-5.12, 9.57, 28.21], [5.12, 5.66, 28.0], [1.25, 13.56, 6.86], [-1.26, 1.94, 6.87], [-4.26, 5.81, 7.47], [4.25, 9.69, 7.46], [1.34, 11.46, 7.76], [1.35, 7.91, 7.76], [-1.35, 4.04, 7.76], [-1.35, 7.59, 7.75], [3.77, 7.75, 8.84], [3.76, 11.62, 8.84], [0.0, 7.75, 9.22], [-0.0, 11.62, 9.22], [-0.47, 1.94, 9.2], [0.47, 13.56, 9.19], [-1.4, 4.15, 10.54], [-1.4, 7.47, 10.54], [1.41, 11.35, 10.54], [1.4, 8.03, 10.54], [3.92, 9.68, 10.4], [-3.92, 5.81, 10.4], [-1.6, 1.94, 11.62], [1.6, 13.56, 11.63], [-2.26, 5.81, 12.11], [2.26, 9.69, 12.11], [-0.19, 5.81, 13.2], [0.19, 9.69, 13.2], [-2.37, 3.61, 13.26], [5.16, 8.02, 13.26], [2.37, 11.89, 13.26], [-5.16, 7.48, 13.26], [0.0, 7.75, 14.65], [0.0, 11.62, 14.65], [3.76, 7.75, 14.65], [-3.76, 3.87, 14.65], [3.28, 9.69, 14.65], [-3.28, 5.81, 14.65], [2.37, 11.89, 16.04], [-5.16, 7.48, 16.04], [-2.37, 3.61, 16.04], [5.16, 8.02, 16.04], [0.19, 9.69, 16.1], [-0.19, 5.81, 16.1], [2.26, 9.69, 17.18], [-2.26, 5.81, 17.18], [1.51, 13.56, 17.7], [-1.51, 1.94, 17.7], [-3.96, 5.81, 18.78], [3.96, 9.69, 18.78], [1.4, 11.36, 18.84], [1.4, 8.02, 18.84], [-1.4, 4.14, 18.84], [-1.4, 7.48, 18.84], [3.76, 7.75, 20.23], [-3.76, 3.87, 20.23], [0.0, 7.75, 20.23], [0.0, 11.62, 20.23], [-0.49, 1.94, 20.23], [0.49, 13.56, 20.23], [-1.4, 4.14, 21.62], [-1.4, 7.48, 21.62], [1.4, 11.36, 21.62], [1.4, 8.02, 21.62], [3.96, 9.69, 21.68], [-3.96, 5.81, 21.68], [-1.51, 1.94, 22.76], [1.51, 13.56, 22.76], [-2.14, 5.86, 23.22], [2.14, 9.66, 23.23], [-0.17, 6.01, 24.55], [0.15, 9.6, 24.6], [-2.25, 3.67, 24.33], [5.43, 7.98, 24.5], [2.33, 11.84, 24.34], [-5.47, 7.51, 24.56], [0.08, 7.75, 26.26], [0.27, 11.63, 26.03], [3.82, 7.69, 25.63], [-3.71, 3.87, 25.59], [3.4, 9.68, 25.56], [-3.35, 5.82, 25.52], [2.55, 11.91, 27.14], [-4.89, 7.39, 27.34], [-2.39, 3.68, 27.03], [4.97, 7.91, 27.3], [0.76, 9.76, 27.9], [-0.5, 5.76, 27.77], [2.99, 9.62, 28.05], [-2.67, 5.87, 28.0], [-2.3, 8.37, 46.9], [-3.81, 11.47, 46.92], [-3.8, 11.47, 43.71], [-2.3, 8.37, 43.71], [-2.3, 8.37, 40.42], [-3.81, 11.47, 40.42], [-3.81, 11.47, 37.15], [-2.3, 8.37, 37.15], [-2.41, 8.23, 33.8], [-3.81, 11.48, 33.99], [3.62, 3.79, 30.97], [-2.73, 8.21, 30.41], [2.22, 6.82, 46.9], [0.71, 9.92, 46.92], [0.71, 9.92, 43.71], [2.21, 6.82, 43.71], [2.21, 6.82, 40.42], [0.71, 9.92, 40.42], [0.71, 9.92, 37.15], [2.21, 6.82, 37.15], [2.23, 6.95, 33.87], [0.64, 9.89, 33.76], [0.08, 9.68, 30.36], [2.56, 7.03, 30.51], [3.72, 11.47, 46.9], [-5.31, 6.82, 46.92], [-5.31, 6.82, 43.71], [3.72, 11.47, 43.71], [3.72, 11.47, 40.42], [-5.32, 6.82, 40.42], [-5.32, 6.82, 37.15], [3.72, 11.47, 37.15], [3.69, 11.56, 33.75], [-5.35, 6.77, 33.94], [1.6, 13.55, 29.16], [3.96, 11.42, 30.45], [0.71, 2.17, 46.9], [-0.79, 5.27, 46.92], [-0.79, 5.27, 43.71], [0.71, 2.17, 43.71], [0.71, 2.17, 40.42], [-0.8, 5.27, 40.42], [-0.8, 5.27, 37.15], [0.71, 2.17, 37.15], [0.75, 2.11, 33.97], [-0.72, 5.3, 33.77], [-0.26, 5.27, 30.43], [0.81, 2.28, 30.79], [-0.79, 13.02, 46.9], [5.23, 8.37, 46.92], [5.23, 8.37, 43.71], [-0.8, 13.02, 43.71], [-0.8, 13.02, 40.42], [5.23, 8.37, 40.42], [5.23, 8.37, 37.15], [-0.8, 13.02, 37.15], [-0.71, 12.99, 33.94], [5.26, 8.41, 33.88], [5.53, 8.5, 30.74], [-1.07, 12.87, 30.74]], "largest_force_eV_per_A": 0.016}, "notes_on_the_results": {"warnings": ["In the slab of BaSe, the elements' potentials have shifted from the bulk's by amounts that differ by 0.26 eV, and their mean places its edges.", "The joined cell has rearranged, moving an atom of Ba in BaSe by 1.9 Å, and another search could end elsewhere."]}, "run_times": ["structure search with the learned potential PET-MAD and D3 (236 atoms): 639 s on 16 vCPUs (AMD EPYC).", "r²SCAN+rVV10 potentials and edges of a bulk crystal in our DFT code, 2 runs (2 to 22 atoms): 7 s each on 16 vCPUs (AMD EPYC, Intel Xeon).", "HSE06 band edges of a bulk crystal in our DFT code (22 atoms): 7 s on 60 vCPUs (AMD EPYC).", "HSE06 band edges of a bulk crystal in our DFT code (2 atoms): 6 s on 16 vCPUs (AMD EPYC).", "r²SCAN+rVV10 relaxation of a slab in our DFT code, 3 runs (60 to 236 atoms): 54 to 1,627 s each on 16 vCPUs (Intel Xeon).", "r²SCAN+rVV10 single point of a slab in our DFT code, 3 runs (60 to 236 atoms): 39 to 755 s each on 16 vCPUs (Intel Xeon)."]}